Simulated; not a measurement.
{"series": "180° walls in monolayers of CuInP₂S₆'s type, with Cu, Sb and X", "what_changes": "the element X", "about": "These values are gathered from the members' own records, and the series may have further members that aren't given here. A pair of members is compared in the methods that have both. The methods disagree on it if two put it in opposite orders, each by more than any stated margin, and it's otherwise too close to tell if one is within that margin. Signs are counted likewise. A percentage is null where the mean size is within the margin. Agreement between methods doesn't show that they're right.", "quantities": [{"quantity": "the lower wall's energy in the wider stripes, in meV/Å", "methods_and_checks": ["Plane-wave PAW DFT in VASP, for free-standing layers with static nuclei, each in its method's own structure. Each layer's type of structure is assumed, and it may never have been made in that form. These walls weren't checked against measurements."], "members": [{"member": "CuSbP₂Se₆", "note": "Its own record lists a doubt.", "r²SCAN+rVV10": -1.43}, {"member": "CuSbP₂S₆", "r²SCAN+rVV10": -1.71, "PBEsol": -4.85, "LDA": -6.93}]}]}